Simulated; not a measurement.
{"formula": "SrV2O2F8", "space_group": "C2/m", "property": "effective masses", "method": {"name": "r²SCAN+rVV10 without spin–orbit coupling or phonons, as the bare bands' conductivity masses, averaged over each edge's carriers at 300 K", "program": "The DFT code and BoltzTraP2 26.3.1"}, "notes": ["The layers lie in the ab plane.", "A carrier's mass is the harmonic mean over directions.", "The distance to the next band is the least at one k-point, among the states within 0.1 eV of the edge.", "A density-of-states mass gives the effective density of states at 300 K, and can lie under the conductivity mass where a band isn't parabolic.", "Values are capped at 50 mₑ. A heavier mass is only rough, and the interpolation's noise can make it far too light.", "The remaining notes are on the crystal's structure and ground state.", "In our tests on thirteen oxides of pentavalent V, the gap in r²SCAN was from 13% narrower than the measured one to 30% wider, and more often wider."], "caution": "Some of these results are doubtful; see the notes after them.", "values": {"electron_mass_mₑ": 17, "electron_masses_by_direction_mₑ": {"along b": 12, "at 2° from a": 12, "at 2° from the normal to the ab plane": "over 50"}, "electron_mass_within_layers_mₑ": 12, "electron_density_of_states_mass_mₑ": 15, "effective_density_of_conduction_states_at_300_K_per_cm3": 1.5e+21, "conduction_bottom_at": "Γ", "distance_to_the_next_conduction_band_eV": 0.0, "hole_mass_mₑ": 7.3, "hole_masses_by_direction_mₑ": {"along b": 6.6, "at 16° from a": 6.9, "at 16° from the normal to the ab plane": 8.9}, "hole_mass_within_layers_mₑ": 6.8, "hole_density_of_states_mass_mₑ": 11, "effective_density_of_valence_states_at_300_K_per_cm3": 9.6e+20, "valence_top_at": "Γ", "distance_to_the_next_valence_band_eV": 0.0}, "structure": {"cell": {"a": 7.466, "b": 7.638, "c": 7.207, "beta": 116.1}, "sites": [["Sr", "2a", 0, 0, 0], ["V", "4i", 0.3461, 0, 0.7369], ["O", "4i", 0.3223, 0, 0.5116], ["F", "4i", 0.0954, 0, 0.7103], ["F", "4i", 0.3801, 0, 0.0963], ["F", "8j", 0.1433, 0.2683, 0.2048]], "relaxed_in": "r²SCAN+rVV10", "starting_structure": "a guess, made by putting other elements into another crystal's structure, and relaxing or resizing it with learned potentials"}, "ground_state": {"method": "r²SCAN+rVV10", "program": "dft", "energy_above_hull_meV_per_atom": 0, "magnetic_order": "none"}, "notes_on_the_results": {"notes": ["Electrons, whose edge lies at Γ: 11.5 mₑ along b, 12.2 at 2° from a and 360 at 2° from the normal to the ab plane, with a harmonic mean of 17.5. Within the layers the mass runs from 11.5 mₑ along b to 12.2 along a, with a harmonic mean of 11.9. Their density-of-states mass, with all bands and valleys, is 15.2 mₑ. At the edge's own wavevector, the next band lies 0.06 eV higher. Among the states within 0.1 eV of the edge, that vertical distance falls to zero."], "on_the_method": {"known_error": "We have no test on bands as narrow as its electrons' and holes', whose masses depend strongly on the functional, and whose real carriers often hop as small polarons."}}, "run_times": {"this_property": ["r²SCAN+rVV10 single point with band energies, 5 runs (13 atoms, 54 k-points): from 8 s (bands at 89 k-points) to 13 s (bands at 320 k-points) on 16 vCPUs (AMD EPYC), summing to 53 s.", "r²SCAN+rVV10 single point with band energies (13 atoms, 54 k-points, bands at 1 k-point): 10 s on 4 vCPUs (AMD EPYC).", "BoltzTraP2, band interpolation and Boltzmann transport (13 atoms, 7 bands, 483 irreducible k-points): 8 s on 4 vCPUs (AMD EPYC).", "Together these used 15 vCPU-minutes."]}}